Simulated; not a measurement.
{"formula": "Tl4AtCl3", "space_group": "Cmmm", "property": "orbital make-up of the electronic states", "method": {"name": "r²SCAN+rVV10, with Löwdin's projections of the states", "program": "our DFT code", "known_error": "In our tests on 61 crystals, our DFT code and VASP agreed within 0.05 eV on a centre and 1 point on a share nine times in ten, but another choice of orbitals often changes a share by 10 to 60% of itself, and typically moves a centre by 0.1 eV, or by 0.3 for an early metal's d and 0.7 for a metal's p."}, "notes": ["Our DFT code projects the states on free atoms' orbitals, made orthogonal by Löwdin's method, and our own script averages over energy, so counts and shares are approximate.", "A shell's centre is the mean energy of the middle 80% of its filled states, over all its element's atoms, and its marks are the means around their 10% and 90% points. Its count includes its share of the bonds, so a formally empty shell has one too.", "Energies are from the valence-band top, and states are counted down to −17 eV. A shell may have gaps between its marks, so its centre is a mean and needn't be a level. Weight in a distant band can pull a mark far out, and the centre too.", "The shares of the highest filled and the lowest empty state are means over any states that are degenerate with them. Those within 0.3 eV can differ, since a flatter band nearby can outweigh that state.", "The rest of the states lies in shells that aren't named, such as most elements' outer s, or in no orbital, as between the atoms.", "These states are calculated without spin–orbit coupling, which would split At 6p and Tl 6p.", "The remaining notes are on the crystal's structure and ground state.", "Nearly all the compounds of At from which the hull is built are copies of like elements' compounds, so a missing competing phase is likelier than usual.", "Spin–orbit coupling, left out unless a result names it, is strong in At. In our r²SCAN tests it raised four astatides' formation energies by 0.2 eV per At atom, lowered KAtF₄'s by as much, and narrowed the astatides' gaps by up to 0.9 eV.", "Without spin–orbit coupling, the gap in r²SCAN+rVV10 of a halide of Tl or Pb is typically about 10% too narrow.", "With spin–orbit coupling a gap in r²SCAN+rVV10 is usually too narrow, so it needn't be nearer the real one than the gap without."], "structure": {"cell": {"a": 9.128, "b": 13.111, "c": 4.695}, "sites": [["Tl", "4g", 0.2251, 0, 0], ["Tl", "4j", 0, 0.2385, 0.5], ["At", "2c", 0.5, 0, 0.5], ["Cl", "2d", 0, 0, 0.5], ["Cl", "4e", 0.25, 0.25, 0]], "relaxed_in": "r²SCAN+rVV10", "starting_structure": "a guess, made by putting other elements into another crystal's structure, with its cell estimated from like compounds, by learned potentials and a fit to DFT's volumes"}, "values": {"filled_shells": {"Tl 6s": {"electrons_per_atom": 1.9, "centre_eV": -4.14, "lower_mark_eV": -5.4, "upper_mark_eV": -0.9}, "Tl 6p": {"electrons_per_atom": 0.8, "centre_eV": null, "lower_mark_eV": null, "upper_mark_eV": -1.3}, "At 6p": {"electrons_per_atom": 5.1, "centre_eV": -1.63, "lower_mark_eV": -4.2, "upper_mark_eV": -0.7}, "Cl 3p": {"electrons_per_atom": 5.5, "centre_eV": -2.53, "lower_mark_eV": -4.3, "upper_mark_eV": -1.4}}, "shares_within_0.3_eV_of_the_valence_band_top_percent": {"At 6p": 38, "Tl 6s": 34, "Cl 3p": 23, "Tl 6p": 4, "the rest": 1}, "shares_within_0.3_eV_of_the_conduction_band_bottom_percent": {"Tl 6p": 84, "Cl 3p": 2, "Tl 6s": 1, "the rest": 14}, "shares_of_the_highest_filled_state_percent": {"At 6p": 40, "Tl 6s": 36, "Cl 3p": 22, "Tl 6p": 1, "the rest": 1}, "shares_of_the_lowest_empty_state_percent": {"Tl 6p": 86, "the rest": 14}}, "ground_state": {"method": "r²SCAN+rVV10", "program": "our DFT code", "energy_above_hull_meV_per_atom": 56, "magnetic_order": "none"}, "notes_on_the_results": {"notes": ["Part of Tl 6p lies far down, among the s bands, which pull its lower mark down to −14.7 eV, and can pull its centre too, which comes out at −4.42 eV, so neither is given as a value."]}, "run_times": {"this_property": ["Our DFT code, r²SCAN+rVV10 single point with density of states (8 atoms, 96 k-points, 768-point k-mesh for the density of states): 34 s on 16 vCPUs (Intel Xeon)."]}}